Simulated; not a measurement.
{"material": "F-43m GaP(110) on Fd-3m La₂Hf₂O₇(110)", "family": "junctions of semiconductors and insulators", "design": {"substrate": "La2Hf2O7", "film": "GaP", "fit": 1}, "method": "One abrupt interface between two stoichiometric slabs in vacuum, at 0 K, with the film strained to the substrate. Indices are on the axes of each space group's standard setting. Each crystal was relaxed beforehand in r²SCAN+rVV10 in VASP. The learned potential PET-MAD ranked its faces and endings, and with D3 chose the arrangement, and but for magnetic metals and some other magnets set the film's thinning and inner displacements and each slab's far face, which DFT holds as they are. r²SCAN+rVV10 in our DFT code (PAW, 480 eV, dipole correction) relaxed up to 6 Å on each side of the interface, and the same atoms of each slab alone, for up to three pairs of endings. The values are those of the pair with the highest work of separation less the cost of its two cuts, which is the potential's less what the bare slabs gain in DFT. Band edges are those of the unstrained bulk crystals in HSE06, plus any spin–orbit shift from r²SCAN in VASP, lined up by the atoms' potentials in each slab's middle, and followed to the interface along any field there.", "check_against_measurements": {"summary": "The valence offsets were compared with published measurements on 103 pairs, whatever face was measured, and the conduction offsets on 40, many of them derived from measured gaps. They were 0.91 and 0.93 eV off (root mean square). Half of the valence offsets were within 0.38 eV, but 19 missed by over 1 eV, and the worst by 3.9 eV. Sorted afterwards, those with a face that is said to be made neutral by a partly filled plane, or with a warning of a field, did no better than predicting no change, and those with a gap of over 6 eV were about 1.2 eV off. The work and the dipole are unchecked. About a fifth of the library was added after this comparison: most of its magnets, ordered alloys and semimetals, every crystal of over 24 atoms, and those with Pr, Nd or a noble gas.", "properties": {"valence offset": {"bar": "missed, with a mean error in a change of 0.92 eV, against a bar of 0.35 and 1.76 for predicting no change", "least_change_taken_as_resolved": "0.95 eV"}, "conduction offset": {"bar": "missed, with a mean error in a change of 0.70 eV, against a bar of 0.35 and 1.42 for predicting no change", "least_change_taken_as_resolved": "0.95 eV"}}}, "known_limit": "Our DFT code often warns that a k-mesh, which is shifted off Γ, lacks the crystal's symmetry. For 107 bulk crystals with that warning, the HSE06 gaps were within 0.1 eV of VASP's. Its effect on the slabs is untested.", "warnings": ["Nothing tests how far the two crystals would react in time, or whether this interface could be grown. Other faces, endings or oxygen contents can give very different values."], "caution": "Some of these results are doubtful; see the notes after them.", "substrate": {"formula": "La2Hf2O7", "space_group": "Fd-3m", "lattice_lengths_A": [10.736, 10.736, 10.736], "face": "(110)", "cells_in_the_ending": 1, "outer_planes_before_relaxing": "O₂, LaHf at 0.3 Å, O₂ at 0.7 Å, La₂Hf₂O₆ at 2.2 Å (the cut goes through a plane of O₄, and leaves it partly filled, with O₂)", "on_the_relaxed_bare_face": "each element's outermost atom lies at a depth of 0.0 Å for O, 0.2 Å for La and 0.3 Å for Hf", "hse06_gap_eV": 5.9, "r2scan_rvv10_gap_without_spin_orbit_coupling_eV": 4.76, "spin_orbit_coupling_included": true, "bare_ionisation_energy_eV": 6.66, "bare_electron_affinity_eV": 0.76}, "film": {"formula": "GaP", "space_group": "F-43m", "lattice_lengths_A": [5.434, 5.434, 5.434], "face": "(110)", "cells_in_the_ending": 1, "outer_planes_before_relaxing": "GaP, GaP at 1.9 Å", "on_the_relaxed_bare_face": "each element's outermost atom lies at a depth of 0.0 Å for P and 0.6 Å for Ga", "note": "The lattice lengths are the unstrained crystal's, and the bare levels the strained film's.", "hse06_gap_eV": 2.21, "r2scan_rvv10_gap_without_spin_orbit_coupling_eV": 1.79, "spin_orbit_coupling_included": true, "bare_ionisation_energy_eV": 5.71, "bare_electron_affinity_eV": 3.5}, "fit": "4 cells of GaP(110) on 1 of La₂Hf₂O₇(110), with [1-10] along [1-10], in 81.5 Å² and 190 atoms; the film is strained by −1.2% and −1.2% in the plane and +0.8% along its normal", "values": {"valence_offset_eV": 2.62, "conduction_offset_eV": -1.07, "work_of_separation_J_per_m2": 0.9, "shortest_distance_across_A": 1.91, "interface_dipole_eV": 1.67, "alignment": "straddling (type I), with the lower conduction edge in GaP and the higher valence edge in GaP"}, "standard_errors": {}, "definitions": {"valence_offset_eV": "The film's valence edge less the substrate's.", "conduction_offset_eV": "The film's conduction edge less the substrate's.", "work_of_separation_J_per_m2": "The energy to part the interface into two relaxed slabs, with the film still strained.", "shortest_distance_across_A": "The shortest distance between an atom of the substrate and one of the film.", "interface_dipole_eV": "How far joining raises the film's levels against the substrate's, from where a common vacuum level puts them."}, "search": ["the learned potential PET-MAD, with D3's dispersion, relaxed 32 placings, and has a work of separation of 0.87 J/m² for this one", "La₂Hf₂O₇ ends, before relaxing and in one cell of its face, in O₂, LaHf at 0.3 Å, O₂ at 0.7 Å, La₂Hf₂O₆ at 2.2 Å (the cut goes through a plane of O₄, and leaves it partly filled, with O₂)", "GaP ends, before relaxing and in one cell of its face, in GaP, GaP at 1.9 Å"], "other_endings": [], "bonding": "shortest distance across 1.91 Å (Ga–O, the film's atom first); contacts within 1.17 times their covalent radii and 0.7 Å of both atoms' shortest: Ga–O 2.5 per nm² at 1.91–1.92 Å, P–Hf 1.2 per nm² at 2.93 Å, P–La 1.2 per nm² at 2.94 Å", "structure": {"cell_A": [[7.592, 0.0, 0.0], [0.0, 10.736, 0.0], [0.0, 0.0, 53.76]], "symbols": "O O La Hf O O La La Hf Hf O O O O O O O O O O La La Hf Hf O O O O La La Hf Hf O O O O O O O O O O La La Hf Hf O O O O La La Hf Hf O O O O O O O O O O La La Hf Hf O O O O La La Hf Hf O O O O O O O O O O La La Hf Hf O O O O La La Hf Hf O O O O O O O O La Hf O O Ga P Ga P Ga P Ga P Ga P Ga P Ga P Ga P Ga P Ga P Ga P Ga P Ga P Ga P Ga P Ga P Ga P Ga P Ga P Ga P Ga P Ga P Ga P Ga P Ga P Ga P Ga P Ga P Ga P Ga P Ga P Ga P Ga P Ga P Ga P Ga P Ga P Ga P Ga P Ga P", "substrate_atoms": 110, "positions_from_the_learned_potential_A": [[5.9, 8.11, 7.42], [1.69, 8.11, 7.42], [3.79, 9.57, 7.63], [7.59, 9.23, 7.76], [1.48, 0.01, 7.98], [6.12, 0.01, 7.98], [1.92, 6.7, 9.39], [5.67, 6.7, 9.39], [1.8, 1.2, 9.58], [5.79, 1.2, 9.58], [3.79, 8.3, 9.44], [0.0, 5.51, 9.53], [0.0, 2.12, 9.51], [3.8, 0.72, 9.26], [0.0, 8.55, 9.57], [3.8, 5.18, 9.5], [1.58, 10.7, 11.08], [2.26, 2.7, 10.94], [5.34, 2.7, 10.94], [6.01, 10.7, 11.08], [7.59, 4.04, 11.24], [3.8, 9.26, 11.49], [7.59, 9.32, 11.47], [3.79, 4.1, 11.27], [6.01, 8.07, 11.75], [5.35, 5.36, 11.77], [2.24, 5.36, 11.77], [1.58, 8.07, 11.76], [5.69, 1.34, 13.29], [1.9, 1.34, 13.29], [5.69, 6.71, 13.29], [1.9, 6.71, 13.29], [7.59, 2.68, 13.29], [3.8, 10.74, 13.29], [3.8, 7.57, 13.29], [0.0, 5.85, 13.29], [3.8, 3.16, 13.29], [0.0, 10.26, 13.29], [5.35, 5.37, 14.85], [6.03, 8.05, 14.85], [1.56, 8.05, 14.85], [2.24, 5.37, 14.85], [3.8, 9.39, 15.19], [0.0, 4.03, 15.19], [3.8, 4.03, 15.19], [0.0, 9.39, 15.19], [2.24, 2.68, 15.53], [1.56, 10.74, 15.53], [6.03, 10.74, 15.53], [5.35, 2.68, 15.53], [1.9, 6.71, 17.09], [5.69, 6.71, 17.09], [1.9, 1.34, 17.09], [5.69, 1.34, 17.09], [3.8, 8.05, 17.09], [0.0, 5.37, 17.09], [0.0, 2.2, 17.09], [3.8, 0.48, 17.09], [0.0, 8.53, 17.09], [3.8, 4.89, 17.09], [1.56, 0.0, 18.64], [2.24, 2.68, 18.64], [5.35, 2.68, 18.64], [6.03, 0.0, 18.64], [0.0, 4.03, 18.98], [3.8, 9.39, 18.98], [0.0, 9.39, 18.98], [3.8, 4.03, 18.98], [6.03, 8.05, 19.32], [5.35, 5.37, 19.32], [2.24, 5.37, 19.32], [1.56, 8.05, 19.32], [5.67, 1.4, 20.86], [1.93, 1.4, 20.84], [5.71, 6.68, 20.87], [1.89, 6.67, 20.87], [0.0, 2.71, 20.91], [3.79, 10.72, 20.89], [3.8, 7.56, 20.88], [7.59, 5.85, 20.85], [3.8, 3.18, 20.9], [7.58, 10.24, 20.9], [5.38, 5.39, 22.44], [6.02, 8.03, 22.47], [1.54, 8.08, 22.36], [2.25, 5.36, 22.4], [3.74, 9.18, 22.68], [0.03, 4.1, 22.9], [3.8, 4.12, 22.88], [7.59, 9.31, 22.74], [2.24, 2.74, 23.14], [1.61, 10.71, 23.06], [5.97, 10.71, 23.05], [5.38, 2.74, 23.12], [1.99, 6.54, 25.18], [5.68, 6.67, 24.77], [1.82, 1.27, 24.5], [5.78, 1.27, 24.48], [3.75, 8.16, 24.76], [0.05, 5.55, 24.64], [0.0, 2.17, 24.65], [3.8, 0.93, 24.91], [0.03, 8.56, 24.72], [3.82, 5.13, 24.68], [1.55, 10.72, 26.02], [6.06, 10.72, 26.01], [3.8, 9.75, 26.51], [0.0, 9.46, 26.48], [5.94, 8.26, 27.03], [1.67, 8.27, 27.08], [3.81, 4.46, 45.73], [1.91, 3.32, 46.34], [1.92, 2.16, 44.27], [3.81, 6.17, 44.17], [3.81, 4.83, 42.23], [1.91, 3.46, 42.27], [1.91, 2.16, 40.32], [3.81, 6.17, 40.32], [3.81, 4.84, 38.39], [1.91, 3.49, 38.39], [1.91, 2.16, 36.45], [3.81, 6.17, 36.45], [3.81, 4.84, 34.51], [1.91, 3.49, 34.51], [1.92, 2.14, 32.62], [3.81, 6.16, 32.54], [3.8, 4.94, 30.47], [1.91, 3.57, 30.75], [1.85, 1.89, 29.25], [3.79, 6.04, 28.4], [3.81, 9.83, 45.73], [1.91, 8.68, 46.34], [1.92, 7.53, 44.27], [3.81, 0.8, 44.17], [3.81, 10.19, 42.23], [1.91, 8.83, 42.27], [1.91, 7.53, 40.32], [3.81, 0.8, 40.32], [3.81, 10.21, 38.39], [1.91, 8.86, 38.39], [1.91, 7.53, 36.45], [3.81, 0.8, 36.45], [3.81, 10.21, 34.51], [1.91, 8.86, 34.51], [1.92, 7.52, 32.57], [3.81, 0.76, 32.58], [3.82, 10.12, 30.67], [1.9, 8.79, 30.6], [1.83, 7.3, 28.72], [3.8, 0.85, 28.78], [0.01, 4.46, 45.73], [5.71, 3.32, 46.34], [5.71, 2.16, 44.27], [0.02, 6.17, 44.17], [0.02, 4.83, 42.23], [5.71, 3.46, 42.27], [5.71, 2.16, 40.32], [0.01, 6.17, 40.32], [0.01, 4.84, 38.39], [5.71, 3.49, 38.39], [5.71, 2.16, 36.45], [0.01, 6.17, 36.45], [0.01, 4.84, 34.51], [5.71, 3.49, 34.51], [5.69, 2.15, 32.62], [0.01, 6.19, 32.59], [0.02, 4.92, 30.61], [5.7, 3.58, 30.74], [5.76, 1.9, 29.24], [0.03, 5.85, 28.52], [0.01, 9.83, 45.73], [5.71, 8.68, 46.34], [5.71, 7.53, 44.27], [0.02, 0.8, 44.17], [0.02, 10.19, 42.23], [5.71, 8.83, 42.27], [5.71, 7.53, 40.32], [0.01, 0.8, 40.32], [0.01, 10.21, 38.39], [5.71, 8.86, 38.39], [5.71, 7.53, 36.45], [0.01, 0.8, 36.45], [0.01, 10.21, 34.51], [5.71, 8.86, 34.51], [5.7, 7.53, 32.56], [0.01, 0.79, 32.58], [0.0, 10.14, 30.7], [5.71, 8.76, 30.56], [5.78, 7.25, 28.64], [0.01, 0.68, 28.68]], "relaxed_positions_A": [[5.9, 8.11, 7.42], [1.69, 8.11, 7.42], [3.79, 9.57, 7.63], [7.59, 9.23, 7.76], [1.48, 0.01, 7.98], [6.12, 0.01, 7.98], [1.92, 6.7, 9.39], [5.67, 6.7, 9.39], [1.8, 1.2, 9.58], [5.79, 1.2, 9.58], [3.79, 8.3, 9.44], [0.0, 5.51, 9.53], [0.0, 2.12, 9.51], [3.8, 0.72, 9.26], [0.0, 8.55, 9.57], [3.8, 5.18, 9.5], [1.58, 10.7, 11.08], [2.26, 2.7, 10.94], [5.34, 2.7, 10.94], [6.01, 10.7, 11.08], [7.59, 4.04, 11.24], [3.8, 9.26, 11.49], [7.59, 9.32, 11.47], [3.79, 4.1, 11.27], [6.01, 8.07, 11.75], [5.35, 5.36, 11.77], [2.24, 5.36, 11.77], [1.58, 8.07, 11.76], [5.69, 1.34, 13.29], [1.9, 1.34, 13.29], [5.69, 6.71, 13.29], [1.9, 6.71, 13.29], [7.59, 2.68, 13.29], [3.8, 10.74, 13.29], [3.8, 7.57, 13.29], [0.0, 5.85, 13.29], [3.8, 3.16, 13.29], [0.0, 10.26, 13.29], [5.35, 5.37, 14.85], [6.03, 8.05, 14.85], [1.56, 8.05, 14.85], [2.24, 5.37, 14.85], [3.8, 9.39, 15.19], [0.0, 4.03, 15.19], [3.8, 4.03, 15.19], [0.0, 9.39, 15.19], [2.24, 2.68, 15.53], [1.56, 10.74, 15.53], [6.03, 10.74, 15.53], [5.35, 2.68, 15.53], [1.9, 6.71, 17.09], [5.69, 6.71, 17.09], [1.9, 1.34, 17.09], [5.69, 1.34, 17.09], [3.8, 8.05, 17.09], [0.0, 5.37, 17.09], [0.0, 2.2, 17.09], [3.8, 0.48, 17.09], [0.0, 8.53, 17.09], [3.8, 4.89, 17.09], [1.56, 0.0, 18.64], [2.24, 2.68, 18.64], [5.35, 2.68, 18.64], [6.03, 0.0, 18.64], [0.0, 4.03, 18.98], [3.8, 9.39, 18.98], [0.0, 9.39, 18.98], [3.8, 4.03, 18.98], [6.03, 8.05, 19.32], [5.35, 5.37, 19.32], [2.24, 5.37, 19.32], [1.56, 8.05, 19.32], [5.67, 1.4, 20.86], [1.93, 1.4, 20.85], [5.71, 6.68, 20.87], [1.88, 6.67, 20.88], [0.01, 2.71, 20.91], [3.79, 10.73, 20.9], [3.8, 7.56, 20.88], [7.59, 5.86, 20.85], [3.8, 3.19, 20.9], [7.58, 10.24, 20.9], [5.38, 5.39, 22.45], [6.02, 8.03, 22.47], [1.54, 8.08, 22.36], [2.25, 5.36, 22.4], [3.73, 9.19, 22.68], [0.04, 4.08, 22.9], [3.8, 4.13, 22.89], [7.59, 9.31, 22.74], [2.25, 2.74, 23.15], [1.6, 10.71, 23.06], [5.98, 10.71, 23.06], [5.37, 2.74, 23.12], [1.99, 6.55, 25.15], [5.69, 6.69, 24.73], [1.82, 1.27, 24.51], [5.78, 1.28, 24.49], [3.75, 8.17, 24.76], [0.05, 5.55, 24.65], [0.01, 2.17, 24.64], [3.8, 0.91, 24.89], [0.02, 8.57, 24.72], [3.82, 5.13, 24.69], [1.54, 10.72, 26.03], [6.07, 10.72, 26.02], [3.82, 9.74, 26.51], [0.0, 9.45, 26.49], [5.93, 8.26, 27.04], [1.67, 8.27, 27.09], [3.8, 4.45, 45.76], [1.91, 3.31, 46.37], [1.91, 2.15, 44.3], [3.81, 6.16, 44.2], [3.81, 4.82, 42.26], [1.91, 3.46, 42.31], [1.9, 2.15, 40.35], [3.8, 6.16, 40.35], [3.8, 4.84, 38.42], [1.91, 3.48, 38.42], [1.9, 2.15, 36.48], [3.8, 6.16, 36.48], [3.8, 4.84, 34.54], [1.91, 3.48, 34.54], [1.92, 2.13, 32.64], [3.8, 6.15, 32.57], [3.8, 4.93, 30.51], [1.9, 3.56, 30.77], [1.84, 1.89, 29.26], [3.78, 6.01, 28.44], [3.8, 9.82, 45.76], [1.91, 8.68, 46.37], [1.91, 7.52, 44.3], [3.81, 0.79, 44.2], [3.81, 10.19, 42.26], [1.91, 8.83, 42.31], [1.9, 7.52, 40.35], [3.8, 0.8, 40.35], [3.8, 10.21, 38.42], [1.91, 8.85, 38.42], [1.9, 7.52, 36.48], [3.8, 0.8, 36.48], [3.8, 10.21, 34.54], [1.91, 8.85, 34.54], [1.92, 7.52, 32.59], [3.81, 0.76, 32.6], [3.81, 10.12, 30.68], [1.9, 8.79, 30.6], [1.84, 7.29, 28.73], [3.8, 0.85, 28.79], [0.01, 4.45, 45.76], [5.7, 3.31, 46.37], [5.71, 2.15, 44.3], [0.01, 6.16, 44.2], [0.01, 4.82, 42.26], [5.7, 3.46, 42.31], [5.7, 2.15, 40.35], [0.01, 6.16, 40.35], [0.01, 4.84, 38.42], [5.7, 3.48, 38.42], [5.7, 2.15, 36.48], [0.01, 6.16, 36.48], [0.01, 4.84, 34.54], [5.7, 3.48, 34.54], [5.69, 2.14, 32.64], [0.01, 6.18, 32.61], [0.01, 4.92, 30.63], [5.7, 3.57, 30.77], [5.77, 1.89, 29.25], [0.02, 5.85, 28.52], [0.01, 9.82, 45.76], [5.7, 8.68, 46.37], [5.71, 7.52, 44.3], [0.01, 0.79, 44.2], [0.01, 10.19, 42.26], [5.7, 8.83, 42.31], [5.7, 7.52, 40.35], [0.01, 0.8, 40.35], [0.01, 10.21, 38.42], [5.7, 8.85, 38.42], [5.7, 7.52, 36.48], [0.01, 0.8, 36.48], [0.01, 10.21, 34.54], [5.7, 8.85, 34.54], [5.69, 7.53, 32.58], [0.0, 0.78, 32.61], [-0.0, 10.14, 30.7], [5.71, 8.76, 30.56], [5.77, 7.25, 28.64], [0.0, 0.66, 28.67]], "largest_force_eV_per_A": 0.053}, "notes_on_the_results": {"warnings": ["La₂Hf₂O₇'s bare levels, and so the dipole, are those of its partly filled plane, and may be far from a real surface's. So may the line-up, where the crystals hardly bond."]}, "run_times": ["structure search with the learned potential PET-MAD and D3 (190 atoms): 472 s on 16 vCPUs (Intel Xeon).", "r²SCAN+rVV10 potentials and edges of a bulk crystal in our DFT code, 2 runs (2 to 22 atoms): 3 to 9 s each on 16 vCPUs (AMD EPYC).", "HSE06 band edges of a bulk crystal in our DFT code (22 atoms): 20 s on 60 vCPUs (AMD EPYC).", "HSE06 band edges of a bulk crystal in our DFT code (2 atoms): 8 s on 16 vCPUs (Intel Xeon).", "r²SCAN+rVV10 relaxation of a slab in our DFT code, 3 runs (80 to 190 atoms): 69 to 224 s each on 16 vCPUs (AMD EPYC, Intel Xeon).", "r²SCAN+rVV10 single point of a slab in our DFT code, 3 runs (80 to 190 atoms): 54 to 247 s each on 16 vCPUs (AMD EPYC, Intel Xeon)."]}